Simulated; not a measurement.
{"formula": "LaAg(SeO4)2", "space_group": "P-1", "property": "Bader charges", "method": {"name": "r²SCAN, with Bader's analysis of the density", "program": "our DFT code", "known_error": "In our tests on over 100 crystals, our DFT code's and VASP's mean charges of an element differed by 0.01 e in the median, and by about 0.3 e at most, in perchlorates, where our DFT code's match a calculation with all the electrons."}, "notes": ["Sites are numbered by element in the order of the structure's list, and are given only where an element's atoms differ by 0.05 e or more.", "A Bader charge is not an oxidation state: in a salt it's usually smaller, and in an alloy it also counts how the atoms share the space.", "Our own script averages the atoms' charges, and gives any maximum of the density on a bond between two like atoms of a non-metal or metalloid to those atoms.", "The remaining notes are on the crystal's structure and ground state.", "r²SCAN puts Cu's and Ag's filled d levels too high, so such a compound's gap is typically 0.8 to 1.5 eV too narrow, and can close."], "structure": {"cell": {"a": 6.705, "b": 7.208, "c": 7.427, "alpha": 81.65, "beta": 82.15, "gamma": 89.17}, "sites": [["Ag", "2i", 0.0681, 0.1872, 0.2106], ["La", "2i", 0.355, 0.6953, 0.3039], ["Se", "2i", 0.1346, 0.3141, 0.7151], ["Se", "2i", 0.4302, 0.7863, 0.7905], ["O", "2i", 0.0011, 0.8513, 0.3443], ["O", "2i", 0.0323, 0.5183, 0.2567], ["O", "2i", 0.2551, 0.2413, 0.89], ["O", "2i", 0.2831, 0.805, 0.9829], ["O", "2i", 0.2866, 0.7874, 0.627], ["O", "2i", 0.3211, 0.388, 0.5493], ["O", "2i", 0.4065, 0.0391, 0.2641], ["O", "2i", 0.4408, 0.4075, 0.1813]], "relaxed_in": "r²SCAN", "starting_structure": "a guess, made by putting other elements into another crystal's structure, and relaxing or resizing it with learned potentials"}, "values": {"mean_charges_e": {"Ag": 0.79, "La": 2.33, "Se": 2.97, "O": -1.13}, "charges_of_unlike_sites_e": {"Se1": 2.92, "Se2": 3.01, "O1": -1.11, "O2": -1.12, "O3": -1.1, "O4": -1.14, "O5": -1.13, "O6": -1.17, "O7": -1.15, "O8": -1.14}, "mean_basin_volumes_Å3": {"Ag": 20.2, "La": 17.8, "Se": 8.2, "O": 15.2}}, "ground_state": {"method": "r²SCAN", "program": "our DFT code", "energy_above_hull_meV_per_atom": 0, "magnetic_order": "none"}, "run_times": {"this_property": ["Our DFT code, r²SCAN single point with Bader charges (24 atoms, 120 k-points): 21 s on 16 vCPUs (AMD EPYC)."]}}